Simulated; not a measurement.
{"formula": "Sr3Au4", "space_group": "Immm", "property": "plasma frequency and Fermi velocity", "method": {"name": "r²SCAN", "program": "The DFT code and BoltzTraP2 26.3.1", "known_error": "In our tests on 28 metals, its plasma frequencies missed the measured ones by 13% in the median and were mostly too high, most of all in the magnets Fe and FeSn, at 1.7 and 2.6 times the measured."}, "notes": ["BoltzTraP2 interpolated the bands from 507 irreducible k-points. The sums over the Fermi surface are at 300 K, without spin–orbit coupling. The plasma frequency is Drude's, unscreened. All electrons are taken to have one mean free path λ, which isn't calculated. Correlations that make electrons heavier are left out."], "structure": {"cell": {"a": 4.189, "b": 4.578, "c": 20.483}, "sites": [["Sr", "2a", 0, 0, 0], ["Sr", "4j", 0.5, 0, 0.3153], ["Au", "4i", 0, 0, 0.4331], ["Au", "4j", 0.5, 0, 0.1515]], "relaxed_in": "r²SCAN", "starting_structure": "a guess, made by putting other elements into another crystal's structure, and relaxing or resizing it with learned potentials"}, "values": {"plasma_frequency_eV": 3.98, "rms_fermi_velocity_1e5_m_per_s": 6.24, "resistivity_times_mean_free_path_1e-16_ohm_m2": 21.9, "lowest_plasma_frequency_eV": 3.68, "highest_plasma_frequency_eV": 4.47, "resistivity_times_mean_free_path_along_best_axis_1e-16_ohm_m2": 17.5, "resistivity_times_mean_free_path_along_worst_axis_1e-16_ohm_m2": 25.0}, "ground_state": {"method": "r²SCAN", "program": "dft", "energy_above_hull_meV_per_atom": 0, "magnetic_order": "none"}, "notes_on_the_results": {"notes": ["The plasma frequency is 4.47 eV along b, 3.73 along c and 3.68 along a, with a root mean square of 3.98. On their own k-mesh, these sums have 0.44 states per eV and atom at the Fermi level.", "The resistivity times λ is 17.5 × 10⁻¹⁶ Ω m² along b, 24.9 along a and 25.0 along c, with a harmonic mean of 21.9."]}, "run_times": {"this_property": ["r²SCAN single point with band energies (7 atoms, 240 k-points, bands at 76 k-points): 24 s on 4 vCPUs (AMD EPYC).", "r²SCAN single point with band energies, 4 runs (7 atoms, 240 k-points): from 8 s (bands at 186 k-points) to 17 s (bands at 320 k-points) on 16 vCPUs (AMD EPYC), summing to 58 s.", "BoltzTraP2, band interpolation and Boltzmann transport, 3 runs (7 atoms, 3 bands): from 6 s (507 irreducible k-points) to 7 s (186 irreducible k-points) on 4 vCPUs (AMD EPYC), summing to 20 s.", "Together these used 18 vCPU-minutes."]}}